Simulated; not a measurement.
{"material": "P6₂22 NbSi₂(0001) on F-43m ZnTe(110)", "family": "metals on semiconductors and insulators", "design": {"substrate": "ZnTe", "film": "NbSi2", "fit": 1}, "method": "One abrupt interface between two stoichiometric slabs in vacuum, at 0 K, with the film strained to the substrate. Indices are on the axes of each space group's standard setting. Each crystal was relaxed beforehand in r²SCAN+rVV10 in VASP. The learned potential PET-MAD ranked its faces and endings, and with D3 chose the arrangement, and but for magnetic metals and some other magnets set the film's thinning and inner displacements and each slab's far face, which DFT holds as they are. r²SCAN+rVV10 in our DFT code (PAW, 480 eV, dipole correction) relaxed up to 6 Å on each side of the interface, and the same atoms of each slab alone, for up to three pairs of endings. The values are those of the pair with the highest work of separation less the cost of its two cuts, which is the potential's less what the bare slabs gain in DFT. Band edges are those of the unstrained bulk crystals in HSE06, plus any spin–orbit shift from r²SCAN in VASP, lined up by the atoms' potentials in each slab's middle, and followed to the interface along any field there.", "check_against_measurements": {"summary": "The barriers were compared with published measurements on 249 pairs, whatever face was measured and with a pair's two barriers related by its measured gap, and were 0.45 eV off for electrons and 0.53 for holes (root mean square), with the largest misses on wide gaps. Their differences between two substrates under one metal beat predicting none, though for electrons only narrowly without the gaps of over 5 eV, but those between two metals on one substrate didn't: they were 0.44 eV off against 0.38, though 70% of those measured at 0.2 eV or more had the right sign. The works were compared with those of 62 pairs, mostly from liquid drops on ceramics or glass and then raised by 28% (the median by which the solid metals' calculated surface energies exceed their liquids' measured surface tensions), and were 0.76 J/m² too high on average, most of all on nitrides, SiC and diamond, and their differences were worse than predicting none (1.04 against 0.54 J/m²). The dipole is unchecked. Where two metals' barriers were calculated to differ by 0.65 eV or more, the measured difference was typically a third of that, so a ranking of metals is the calculation's, and may not hold in real contacts. The 25 electron barriers that were calculated at 0.6 eV or less, with 1.5 eV or more for holes, were 0.5 eV too low on average. About a fifth of the library was added after this comparison: most of its magnets, ordered alloys and semimetals, every crystal of over 24 atoms, and those with Pr, Nd or a noble gas. Eleven electron barriers with those metals, seven of them Cr's, were then 0.77 eV off, or 0.43 without Cr on BN, which was 2.2 eV too low. Three more were stopped unfinished.", "properties": {"electron barrier": {"bar": "missed, with an error in a change of substrate of 0.63 eV, against a bar of 0.40 and 1.31 for predicting no change", "least_change_taken_as_resolved": "0.65 eV"}, "hole barrier": {"bar": "missed, with an error in a change of substrate of 0.80 eV, against a bar of 0.40 and 1.71 for predicting no change", "least_change_taken_as_resolved": "0.8 eV"}}, "failed": {"a barrier's change between two metals on one substrate": "an error of 0.44 eV, against a bar of 0.40 and 0.38 for predicting no change", "work of separation": "an error in a change of 1.04 J/m², against a bar of 0.45 and 0.54 for predicting no change"}}, "known_limit": "Against measurements of liquid metals on crystals with a gap, this method's works of separation did worse than predicting no change. They are those of ideal, clean faces, and can be many times the measured ones, above all on diamond, SiC and nitrides. Our DFT code often warns that a k-mesh, which is shifted off Γ, lacks the crystal's symmetry. For 107 bulk crystals with that warning, the HSE06 gaps were within 0.1 eV of VASP's. Its effect on the slabs is untested.", "warnings": ["Nothing tests how far the two crystals would react in time, or whether this interface could be grown. Other faces, endings or oxygen contents can give very different values."], "substrate": {"formula": "ZnTe", "space_group": "F-43m", "lattice_lengths_A": [6.085, 6.085, 6.085], "face": "(110)", "cells_in_the_ending": 1, "outer_planes_before_relaxing": "ZnTe, ZnTe at 2.2 Å", "on_the_relaxed_bare_face": "each element's outermost atom lies at a depth of 0.0 Å for Te and 0.7 Å for Zn", "hse06_gap_eV": 2.03, "r2scan_rvv10_gap_without_spin_orbit_coupling_eV": 1.83, "spin_orbit_coupling_included": true, "bare_ionisation_energy_eV": 5.37, "bare_electron_affinity_eV": 3.34}, "film": {"formula": "NbSi2", "space_group": "P6_222", "lattice_lengths_A": [4.785, 4.785, 6.576], "face": "(0001)", "cells_in_the_ending": 1, "outer_planes_before_relaxing": "NbSi₂, NbSi₂ at 2.2 Å", "on_the_relaxed_bare_face": "each element's outermost atom lies at a depth of 0.0 Å for Si and 0.1 Å for Nb", "note": "The lattice lengths are the unstrained crystal's, and the bare levels the strained film's.", "bare_work_function_eV": 4.17}, "fit": "5 cells of NbSi₂(0001) on 4 of ZnTe(110), with [1-100] along [1-10], in 104.7 Å² and 162 atoms; the film is strained by +3.9% and +1.8% in the plane and −1.0% along its normal", "values": {"electron_barrier_eV": 1.15, "hole_barrier_eV": 0.88, "work_of_separation_J_per_m2": 1.12, "shortest_distance_across_A": 2.41, "interface_dipole_eV": -0.32}, "standard_errors": {}, "definitions": {"electron_barrier_eV": "The substrate's conduction edge less the Fermi level.", "hole_barrier_eV": "The Fermi level less the substrate's valence edge.", "work_of_separation_J_per_m2": "The energy to part the interface into two relaxed slabs, with the film still strained.", "shortest_distance_across_A": "The shortest distance between an atom of the substrate and one of the film.", "interface_dipole_eV": "How far joining raises the film's levels against the substrate's, from where a common vacuum level puts them."}, "search": ["the learned potential PET-MAD, with D3's dispersion, relaxed 32 placings, and has a work of separation of 1.33 J/m² for this one", "ZnTe ends, before relaxing and in one cell of its face, in ZnTe, ZnTe at 2.2 Å", "NbSi₂ ends, before relaxing and in one cell of its face, in NbSi₂, NbSi₂ at 2.2 Å", "NbSi₂ is chiral, and the search may have laid it in either hand"], "other_endings": [], "bonding": "shortest distance across 2.41 Å (Si–Zn, the film's atom first); contacts within 1.17 times their covalent radii and 0.7 Å of both atoms' shortest: Si–Zn 5.7 per nm² at 2.41–2.60 Å, Nb–Te 4.8 per nm² at 2.78–3.43 Å, Si–Te 1.0 per nm² at 2.90 Å", "structure": {"cell_A": [[-8.606, 0.0, 0.0], [-4.303, -12.171, 0.0], [0.0, 0.0, 44.8]], "symbols": "Zn Te Zn Te Zn Te Zn Te Zn Te Zn Te Zn Te Zn Te Zn Te Zn Te Zn Te Zn Te Zn Te Zn Te Zn Te Zn Te Zn Te Zn Te Zn Te Zn Te Zn Te Zn Te Zn Te Zn Te Zn Te Zn Te Zn Te Zn Te Zn Te Zn Te Zn Te Zn Te Zn Te Zn Te Zn Te Zn Te Nb Si Si Nb Si Si Nb Si Si Nb Si Si Nb Si Si Nb Si Si Nb Si Si Nb Si Si Nb Si Si Nb Si Si Nb Si Si Nb Si Si Nb Si Si Nb Si Si Nb Si Si Nb Si Si Nb Si Si Nb Si Si Nb Si Si Nb Si Si Nb Si Si Nb Si Si Nb Si Si Nb Si Si Nb Si Si Nb Si Si Nb Si Si Nb Si Si Nb Si Si Nb Si Si", "substrate_atoms": 72, "positions_from_the_learned_potential_A": [[-8.61, -6.55, 7.87], [-6.46, -1.69, 7.14], [-6.46, -3.03, 9.4], [-8.61, -4.56, 9.5], [-8.61, -0.01, 11.65], [-6.45, -1.54, 11.61], [-6.45, -3.04, 13.77], [-8.61, -4.56, 13.77], [-8.61, -6.09, 15.92], [-6.45, -1.52, 15.92], [-6.45, -3.04, 18.08], [-8.61, -4.56, 18.08], [-8.62, -6.07, 20.22], [-6.46, -1.46, 20.17], [-6.45, -3.03, 22.26], [-8.55, -4.56, 22.38], [-8.59, -5.99, 24.57], [-6.44, -1.21, 24.15], [-4.31, -6.55, 7.87], [-2.15, -1.69, 7.14], [-2.15, -3.03, 9.4], [-4.31, -4.56, 9.5], [-4.3, -0.01, 11.65], [-2.15, -1.54, 11.61], [-2.15, -3.04, 13.77], [-4.3, -4.56, 13.77], [-4.3, -6.09, 15.92], [-2.15, -1.52, 15.92], [-2.15, -3.04, 18.08], [-4.3, -4.56, 18.08], [-4.28, -6.08, 20.21], [-2.15, -1.52, 20.22], [-2.14, -3.12, 22.28], [-4.35, -4.55, 22.37], [-4.34, -5.95, 24.58], [-2.14, -1.69, 24.47], [-4.31, -0.47, 7.87], [-6.46, -7.77, 7.14], [-6.46, -9.11, 9.4], [-8.61, -10.64, 9.5], [-8.61, -6.1, 11.65], [-6.45, -7.62, 11.61], [-6.45, -9.13, 13.77], [-8.61, -10.65, 13.77], [-4.3, 0.0, 15.92], [-6.45, -7.61, 15.92], [-6.45, -9.13, 18.08], [-8.61, -10.65, 18.08], [-8.59, -12.14, 20.25], [-6.45, -7.56, 20.19], [-6.45, -9.15, 22.22], [-8.56, -10.65, 22.47], [-8.55, -11.91, 24.85], [-6.47, -7.83, 24.62], [-8.61, -0.47, 7.87], [-10.76, -7.77, 7.14], [-10.76, -9.11, 9.4], [-4.31, -10.64, 9.5], [-4.3, -6.1, 11.65], [-10.76, -7.62, 11.61], [-10.76, -9.13, 13.77], [-4.3, -10.65, 13.77], [0.0, 0.0, 15.92], [-10.76, -7.61, 15.92], [-10.76, -9.13, 18.08], [-4.3, -10.65, 18.08], [-4.32, -12.14, 20.25], [-10.76, -7.62, 20.21], [-10.75, -9.22, 22.29], [-4.34, -10.64, 22.47], [-4.34, -11.9, 24.85], [-10.77, -7.5, 24.24], [-8.59, -2.06, 37.59], [-7.16, -4.58, 37.66], [-5.71, -1.98, 37.66], [-6.44, -3.28, 35.5], [-7.91, -0.79, 35.51], [-4.97, -5.76, 35.51], [-6.44, -5.71, 33.36], [-7.91, -3.33, 33.35], [-4.97, -3.23, 33.36], [-8.6, -2.06, 31.2], [-7.24, -4.5, 31.21], [-5.64, -2.05, 31.22], [-6.44, -3.27, 29.09], [-7.87, -0.78, 29.07], [-5.0, -5.76, 29.02], [-6.44, -5.72, 26.85], [-7.92, -3.27, 26.91], [-4.97, -3.29, 26.91], [-4.28, -4.49, 37.59], [-2.86, -7.01, 37.66], [-10.02, -4.41, 37.66], [-2.14, -5.71, 35.5], [-3.61, -3.22, 35.51], [-9.27, -8.2, 35.51], [-10.74, -8.14, 33.36], [-3.61, -5.76, 33.35], [-9.27, -5.66, 33.36], [-4.29, -4.5, 31.18], [-2.93, -6.91, 31.21], [-9.95, -4.49, 31.2], [-2.14, -5.71, 29.03], [-3.61, -3.22, 29.03], [-9.32, -8.2, 29.11], [-10.74, -8.15, 26.97], [-3.65, -5.57, 26.88], [-9.22, -5.6, 26.89], [-4.28, -9.36, 37.59], [-11.46, -11.88, 37.66], [-10.02, -9.28, 37.66], [-10.75, -10.58, 35.5], [-3.61, -8.09, 35.51], [-4.97, -0.9, 35.51], [-6.44, -0.84, 33.36], [-12.21, -10.63, 33.35], [-9.27, -10.53, 33.36], [-4.3, -9.37, 31.19], [-11.55, -11.79, 31.21], [-9.95, -9.38, 31.21], [-10.75, -10.59, 29.03], [-3.57, -8.08, 29.1], [-5.03, -0.88, 29.07], [-6.44, -0.9, 26.9], [-12.23, -10.4, 26.8], [-9.26, -10.45, 26.82], [-8.59, -6.93, 37.59], [-7.16, -9.45, 37.66], [-5.71, -6.84, 37.66], [-6.44, -8.15, 35.5], [-7.91, -5.66, 35.51], [-4.97, -10.63, 35.51], [-6.44, -10.58, 33.36], [-7.91, -8.2, 33.35], [-4.97, -8.09, 33.36], [-8.59, -6.92, 31.2], [-7.23, -9.37, 31.18], [-5.64, -6.92, 31.2], [-6.44, -8.14, 29.04], [-7.87, -5.64, 29.02], [-4.97, -10.64, 28.98], [-6.44, -10.51, 26.89], [-8.04, -8.17, 27.01], [-4.84, -8.14, 27.0], [-8.59, -11.79, 37.59], [-2.86, -2.15, 37.66], [-5.71, -11.71, 37.66], [-2.14, -0.84, 35.5], [-7.91, -10.53, 35.51], [-9.27, -3.33, 35.51], [-2.14, -3.28, 33.36], [-3.61, -0.89, 33.35], [-0.67, -0.79, 33.36], [-8.59, -11.79, 31.19], [-2.92, -2.06, 31.2], [-5.64, -11.79, 31.2], [-2.13, -0.83, 29.03], [-7.9, -10.54, 28.99], [-9.27, -3.34, 29.04], [-2.14, -3.25, 26.93], [-3.69, -0.96, 27.0], [-0.59, -0.96, 26.99]], "relaxed_positions_A": [[-8.61, -6.55, 7.87], [-6.46, -1.69, 7.14], [-6.46, -3.03, 9.4], [-8.61, -4.56, 9.5], [-8.61, -0.01, 11.65], [-6.45, -1.54, 11.61], [-6.45, -3.04, 13.77], [-8.61, -4.56, 13.77], [-8.61, -6.09, 15.92], [-6.45, -1.52, 15.92], [-6.45, -3.04, 18.08], [-8.61, -4.56, 18.08], [-8.64, -6.05, 20.25], [-6.46, -1.45, 20.15], [-6.46, -2.97, 22.26], [-8.57, -4.51, 22.4], [-8.63, -6.02, 24.55], [-6.48, -1.1, 24.12], [-4.31, -6.55, 7.87], [-2.15, -1.69, 7.14], [-2.15, -3.03, 9.4], [-4.31, -4.56, 9.5], [-4.3, -0.01, 11.65], [-2.15, -1.54, 11.61], [-2.15, -3.04, 13.77], [-4.3, -4.56, 13.77], [-4.3, -6.09, 15.92], [-2.15, -1.52, 15.92], [-2.15, -3.04, 18.08], [-4.3, -4.56, 18.08], [-4.28, -6.06, 20.24], [-2.15, -1.51, 20.22], [-2.15, -3.07, 22.32], [-4.35, -4.5, 22.39], [-4.23, -6.01, 24.53], [-2.16, -1.59, 24.57], [-4.31, -0.47, 7.87], [-6.46, -7.77, 7.14], [-6.46, -9.11, 9.4], [-8.61, -10.64, 9.5], [-8.61, -6.1, 11.65], [-6.45, -7.62, 11.61], [-6.45, -9.13, 13.77], [-8.61, -10.65, 13.77], [-4.3, 0.0, 15.92], [-6.45, -7.61, 15.92], [-6.45, -9.13, 18.08], [-8.61, -10.65, 18.08], [-8.58, -12.13, 20.27], [-6.46, -7.53, 20.18], [-6.45, -9.13, 22.19], [-8.54, -10.65, 22.46], [-8.57, -11.87, 24.94], [-6.41, -7.82, 24.61], [-8.61, -0.47, 7.87], [-10.76, -7.77, 7.14], [-10.76, -9.11, 9.4], [-4.31, -10.64, 9.5], [-4.3, -6.1, 11.65], [-10.76, -7.62, 11.61], [-10.76, -9.13, 13.77], [-4.3, -10.65, 13.77], [0.0, 0.0, 15.92], [-10.76, -7.61, 15.92], [-10.76, -9.13, 18.08], [-4.3, -10.65, 18.08], [-4.33, -12.13, 20.27], [-10.76, -7.61, 20.21], [-10.77, -9.28, 22.25], [-4.38, -10.66, 22.46], [-4.36, -11.87, 24.99], [-10.75, -7.61, 24.24], [-8.58, -2.1, 37.64], [-7.16, -4.62, 37.71], [-5.71, -2.01, 37.71], [-6.44, -3.32, 35.55], [-7.91, -0.83, 35.56], [-4.97, -5.8, 35.56], [-6.44, -5.75, 33.41], [-7.91, -3.37, 33.4], [-4.97, -3.26, 33.41], [-8.58, -2.1, 31.23], [-7.26, -4.56, 31.25], [-5.61, -2.09, 31.27], [-6.45, -3.3, 29.16], [-7.86, -0.8, 29.09], [-4.98, -5.82, 29.03], [-6.44, -5.66, 26.88], [-7.86, -3.4, 26.91], [-5.02, -3.38, 26.92], [-4.28, -4.53, 37.64], [-2.85, -7.05, 37.71], [-10.01, -4.45, 37.71], [-2.14, -5.75, 35.55], [-3.61, -3.26, 35.56], [-9.27, -8.23, 35.56], [-10.74, -8.18, 33.41], [-3.61, -5.8, 33.4], [-9.27, -5.7, 33.41], [-4.3, -4.53, 31.23], [-2.94, -6.95, 31.25], [-9.94, -4.53, 31.22], [-2.13, -5.78, 29.03], [-3.62, -3.25, 29.06], [-9.31, -8.25, 29.12], [-10.74, -8.2, 27.0], [-3.7, -5.5, 26.83], [-9.19, -5.56, 26.85], [-4.28, -9.4, 37.64], [-11.46, -11.92, 37.71], [-10.01, -9.32, 37.71], [-10.74, -10.62, 35.55], [-3.61, -8.13, 35.56], [-4.97, -0.93, 35.56], [-6.44, -0.88, 33.41], [-12.21, -10.67, 33.4], [-9.27, -10.57, 33.41], [-4.3, -9.41, 31.22], [-11.55, -11.82, 31.24], [-9.94, -9.43, 31.23], [-10.73, -10.65, 29.0], [-3.57, -8.09, 29.12], [-5.06, -0.94, 29.1], [-6.45, -1.09, 26.9], [-12.29, -10.31, 26.8], [-9.2, -10.37, 26.81], [-8.58, -6.96, 37.64], [-7.16, -9.49, 37.71], [-5.71, -6.88, 37.71], [-6.44, -8.18, 35.55], [-7.91, -5.7, 35.56], [-4.97, -10.67, 35.56], [-6.44, -10.62, 33.41], [-7.91, -8.23, 33.4], [-4.97, -8.13, 33.41], [-8.59, -6.96, 31.23], [-7.24, -9.41, 31.22], [-5.64, -6.95, 31.23], [-6.44, -8.19, 29.05], [-7.89, -5.67, 29.04], [-4.94, -10.71, 28.98], [-6.41, -10.35, 26.92], [-8.07, -8.15, 27.03], [-4.81, -8.16, 27.01], [-8.58, -11.83, 37.64], [-2.85, -2.18, 37.71], [-5.71, -11.75, 37.71], [-2.14, -0.88, 35.55], [-7.91, -10.56, 35.56], [-9.27, -3.37, 35.56], [-2.13, -3.31, 33.41], [-3.61, -0.93, 33.4], [-0.66, -0.83, 33.41], [-8.57, -11.82, 31.22], [-2.92, -2.1, 31.22], [-5.64, -11.82, 31.21], [-2.13, -0.86, 29.01], [-7.91, -10.59, 28.98], [-9.26, -3.41, 29.06], [-2.15, -3.34, 26.99], [-3.78, -1.16, 27.03], [-0.49, -1.25, 27.01]], "largest_force_eV_per_A": 0.071}, "run_times": ["structure search with the learned potential PET-MAD and D3 (162 atoms): 175 s on 16 vCPUs (Intel Xeon).", "r²SCAN+rVV10 potentials and edges of a bulk crystal in our DFT code (2 atoms): 4 s on 16 vCPUs (AMD EPYC).", "HSE06 band edges of a bulk crystal in our DFT code (2 atoms): 26 s on 16 vCPUs (Intel Xeon).", "r²SCAN+rVV10 relaxation of a slab in our DFT code, 3 runs (72 to 162 atoms): 46 to 536 s each on 16 vCPUs (AMD EPYC, Intel Xeon).", "r²SCAN+rVV10 single point of a slab in our DFT code (162 atoms): 184 s on 60 vCPUs (AMD EPYC).", "r²SCAN+rVV10 single point of a slab in our DFT code, 2 runs (72 to 90 atoms): 74 to 97 s each on 16 vCPUs (AMD EPYC)."]}